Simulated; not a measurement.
{"property": "structure and energy of a dislocation's core", "host": "Ge", "host_structure": "diamond-cubic", "dislocation": "perfect screw dislocation", "burgers_vector": "1/2⟨110⟩, 4.02 Å long", "line": "⟨110⟩", "form": "a bonding from a further search, split or spread over 8 Å", "series": "The perfect screw dislocation by host and by form, and the dislocations of Ge.", "cell": "A periodic cell of 576 atoms, 16.1 Å long along the line, has two straight dislocations of opposite sign. Each lies 20 Å from the nearest other, and the cell was strained to cancel its mean stress, except along the line. They were begun undissociated, and the cell is too small for widely split partials.", "method": "Plane-wave PAW DFT, at 0 K, with no vibrations or spin–orbit coupling. Every run has a cutoff of 330 eV (the middle of its fade, and below the program's default for many elements), with the DFT code's larger frozen core for Ge, and Gaussian smearing of 0.01 eV. r²SCAN relaxed the structures, at its own lattice. The values in HSE06 and a dielectric-dependent r²SCAN hybrid (5.6% exact exchange, which is 1/ε∞ in r²SCAN) are single points on those. Each supercell's energy follows the DFT code's search for lower electronic states, magnetic ones included. Forces are under 0.005 eV/Å on a 1×1×1 k-mesh that is shifted by a quarter step. The final energies and bands are on Γ-centred meshes, of 1×1×4 in r²SCAN, and 1×1×2 in HSE06 and the dielectric-dependent r²SCAN hybrid.", "search": "Classical potentials, fitted to other crystals of this sort or to this one, relaxed 7580 starts from elasticity, some after heating. DFT relaxed 2 of their low or well-known forms. It also relaxed 4 from further searches in this crystal or its relatives, by DFT or with a potential's help. The learned potential PET-MAD then relaxed 320 random leaps from the lowest, and DFT relaxed 2 of its other forms. Only neutral cells of this period were tried.", "definition": "Energies are for each Å of one dislocation, as the mean of the two. The excess is over the same atoms in the perfect crystal, and depends on this cell. The core's energy is that less the array's anisotropic elastic energy, such that a lone dipole of width d along x has 2 E_core + 2 K ln(d/b). So it depends on the choice of b as the core's radius. The excess volume is the cell's over the crystal's for the same atoms, at the crystal's length along the line. Forms are compared by the core's energy, with r²SCAN's elastic energies in every method.", "known_errors": "This kind of calculation missed its check against measurements. Only 4 of 11 HSE06 level depths were within a factor of 1.5 (median error 61%), and those of partials in CdTe, ZnSe and GaN, which charge each other in these cells, were 680–850% too deep. r²SCAN matched 9 of 11 imaged forms, no better than guessing, missing AlN's edge and GaN's mixed core. Two spacings in CdTe were 1% and 11% too wide. Energies and bond lengths are unchecked. For the lowest forms of 12 partials and Lomer dislocations, a cell with 1.8 times the atoms changed the core's energy by 0.005 eV/Å (2%) on average, and the array's HSE06 gap by 0.05 eV (5%). Split and metallic cores can change several times as much. In 19 random cases, twice as many leaps from another seed found a lower form twice, by up to 0.015 eV/Å (4%), and once missed the first search's, by 0.07 eV/Å (12%). In 58 tests of r²SCAN, PBEsol and RPBE on small cells, these settings gave forces within 0.5% of those at 600 eV with the default cores.", "doubts": ["Some of these results are doubtful; see the notes after them."], "excess_energy_eV_per_ang": {"r²SCAN": 0.74, "HSE06": 0.74, "dielectric-dependent r²SCAN hybrid": 0.763}, "agreement": "They span 0.023 eV/Å, or 3% of their mean size.", "in_r²SCAN": {"core_energy_eV_per_ang": 0.295, "elastic_energy_eV_per_ang": 0.445, "prefactor_K_eV_per_ang": 0.419, "excess_volume_ang3_per_ang": 3.6, "crystal": {"lattice_ang": {"a": 5.678}, "stiffness_GPa": {"C11": 126, "C12": 44, "C44": 67}}}, "forms": {"energy_over_r²SCAN's_lowest_form_eV_per_ang": {"a bonding from a further search, split or spread over 8 Å": {"r²SCAN": 0.0, "HSE06": 0.0, "dielectric-dependent r²SCAN hybrid": 0.0}, "glide set, reconstructed with a double period": {"r²SCAN": 0.057, "HSE06": 0.069, "dielectric-dependent r²SCAN hybrid": 0.063}, "shuffle set, in the middle of a six-membered ring (rings as seen along the line)": {"r²SCAN": 0.2, "HSE06": 0.219, "dielectric-dependent r²SCAN hybrid": 0.209}}, "agreement": "No method puts another form more than 0.005 eV/Å below r²SCAN's lowest."}, "Kohn_Sham_levels": {"about": "In eV above the perfect crystal's valence edge, as the potential at the atoms farthest from the cores places it, and at the mesh's k-points. Each lowest_empty_level includes any fall that r²SCAN finds on a mesh with 3×3 points across the line, which catches valleys away from Γ. They include the shifts from the array's strain. Where has_gap is false, bands overlap or are partly filled. bands has up to four filled and four empty ones that reach into the gap (in a magnetic cell each is one spin's), each as its lowest and highest level, its filling, and at its end nearest mid-gap its shares within 2.3 bonds of each core (where an even spread gives 0.13).", "r²SCAN": {"crystal's_gap": 0.34, "highest_filled_level": 0.11, "lowest_empty_level": 0.1, "has_gap": false}, "HSE06": {"crystal's_gap": 0.77, "highest_filled_level": 0.13, "lowest_empty_level": 0.48, "has_gap": true, "bands": [[-0.05, 0.13, 1.0, 0.1, 0.1], [0.48, 0.74, 0.0, 0.19, 0.19], [0.59, 0.74, 0.0, 0.23, 0.2], [0.67, 0.8, 0.0, 0.12, 0.12], [0.69, 0.8, 0.0, 0.07, 0.06]]}, "dielectric-dependent r²SCAN hybrid": {"crystal's_gap": 0.59, "highest_filled_level": 0.12, "lowest_empty_level": 0.32, "has_gap": true}}, "structure_in_r²SCAN": {"about": "z is along the line, and y normal to {111}. The atoms nearest to a core are given as element, x, y and z in Å from its middle, and Löwdin charge in e (less the cell's mean). Atoms count as bonded within 1.2 times the crystal's bond.", "cell_ang": [[21.45, -19.71, 2.01], [20.56, 19.71, -2.01], [0.0, 0.0, 16.06]], "one of the two cores": {"period_ang": 8.03, "in_16.06_ang_of_line": {"rings_of_3_4_5_or_7_atoms": {"5": 12}, "atoms_without_their_four_usual_neighbours": {}}, "shortest_and_longest_bonds_ang": {"Ge–Ge": [2.38, 2.6]}, "least_and_greatest_bond_angle_deg": [88, 127], "least_and_greatest_Voronoi_volume_percent_over_the_crystal's": [-3.7, 8.5], "atoms": ["Ge 0.48 0.33 7.44 0.01", "Ge 0.48 0.33 15.47 0.01", "Ge 0.56 0.29 11.30 0.00", "Ge 0.56 0.29 3.27 0.00", "Ge -0.52 -0.53 13.35 0.00", "Ge -0.52 -0.53 5.32 0.00", "Ge -0.83 -0.48 9.40 -0.01", "Ge -0.83 -0.48 1.37 -0.01", "Ge 2.55 -0.76 8.29 -0.01", "Ge 2.55 -0.76 0.26 -0.01", "Ge -2.66 0.56 12.93 -0.01", "Ge -2.66 0.56 4.90 -0.01", "Ge 2.62 -0.80 10.84 -0.01", "Ge 2.62 -0.80 2.81 -0.01", "Ge -2.79 0.58 10.36 -0.01", "Ge -2.79 0.58 2.33 -0.01", "Ge 0.85 2.75 11.12 0.00", "Ge 0.85 2.75 3.09 0.00", "Ge 0.82 2.77 7.12 0.00", "Ge 0.82 2.77 15.16 0.00", "Ge -1.02 -2.95 1.09 0.00", "Ge -0.95 -2.97 13.13 0.00", "Ge -1.02 -2.95 9.12 0.00", "Ge -0.95 -2.97 5.10 0.00", "Ge -0.32 3.65 1.15 0.01", "Ge -0.32 3.65 9.18 0.01", "Ge -0.29 3.66 13.17 0.01", "Ge -0.29 3.66 5.14 0.01", "Ge 0.16 -3.83 7.17 0.01", "Ge 0.16 -3.83 15.20 0.01", "Ge 0.14 -3.87 11.14 0.01", "Ge 0.14 -3.87 3.11 0.01", "Ge -2.66 2.90 1.48 -0.01", "Ge -2.66 2.90 9.51 -0.01", "Ge -2.63 2.95 5.36 -0.01", "Ge -2.63 2.95 13.39 -0.01", "Ge 2.50 -3.08 7.46 -0.01", "Ge 2.50 -3.08 15.49 -0.01", "Ge 2.49 -3.17 11.34 0.00", "Ge 2.49 -3.17 3.31 0.00"]}}, "notes_on_the_results": {"doubts": ["In r²SCAN this cell has little or no gap, so its energy and structure may depend on the few k-points along the line, and a hybrid's gap or moments there can be false.", "A core is split or spread over 8 Å, so its parts lie nearer to the other dislocation than its middle does, and its energy depends on this cell more than a compact one's.", "The lowest form here is split into two 30° partials, side by side, and in r²SCAN is 0.057 eV/Å (16%) below the glide-set core. "]}, "run_times": ["r²SCAN relaxations of a clean dipole's atoms and cell, in the DFT code, 4 runs (576 atoms): 491 to 683 s each on 60 vCPUs (AMD EPYC, Intel Xeon).", "r²SCAN band edges of a clean dipole, in the DFT code, 2 runs (576 atoms): 113 to 232 s each on 16 vCPUs (AMD EPYC).", "r²SCAN band edges of a clean dipole, in the DFT code, which lacked memory, which ended unfinished: 575 s on 60 vCPUs (Intel Xeon).", "r²SCAN band edges of a clean dipole, in the DFT code (576 atoms): 2,830 s on 32 vCPUs (Intel Xeon).", "r²SCAN single point of a clean dipole, with a search for lower electronic states, in the DFT code (576 atoms): 587 s on 60 vCPUs (Intel Xeon).", "HSE06 single point of a clean dipole, with a search for lower electronic states, in the DFT code (576 atoms): 2,421 s on 32 vCPUs (Intel Xeon).", "dielectric-dependent r²SCAN hybrid single point of a clean dipole, with a search for lower electronic states, in the DFT code (576 atoms): 1,157 s on 32 vCPUs (AMD EPYC).", "a search for other forms of the cores, with the learned potential PET-MAD, 2 runs (576 atoms): 1,054 to 1,197 s each on 16 vCPUs (AMD EPYC, Intel Xeon).", "r²SCAN single point of the perfect supercell, with a search for lower electronic states, in the DFT code (576 atoms): 23 s on one H100.", "HSE06 single point of the perfect supercell, with a search for lower electronic states, in the DFT code (576 atoms): 33 s on one H100.", "dielectric-dependent r²SCAN hybrid single point of the perfect supercell, with a search for lower electronic states, in the DFT code (576 atoms): 39 s on one H100.", "r²SCAN relaxations of a clean dipole's atoms and cell, in the DFT code, 2 runs (576 atoms): 35 to 43 s each on one H100."]}